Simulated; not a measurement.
{"material": "P2/c MgWO₄(010) on P6₃/mmc BaNiO₃(11-20)", "family": "junctions of semiconductors and insulators", "design": {"substrate": "BaNiO3", "film": "MgWO4", "fit": 1}, "method": "One abrupt interface between two stoichiometric slabs in vacuum, at 0 K, with the film strained to the substrate. Indices are on the axes of each space group's standard setting. Each crystal was relaxed beforehand in r²SCAN+rVV10 in VASP. The learned potential PET-MAD ranked its faces and endings, and with D3 chose the arrangement, and but for magnetic metals and some other magnets set the film's thinning and inner displacements and each slab's far face, which DFT holds as they are. r²SCAN+rVV10 in our DFT code (PAW, 480 eV, dipole correction) relaxed up to 6 Å on each side of the interface, and the same atoms of each slab alone, for up to three pairs of endings. The values are those of the pair with the highest work of separation less the cost of its two cuts, which is the potential's less what the bare slabs gain in DFT. Band edges are those of the unstrained bulk crystals in HSE06, plus any spin–orbit shift from r²SCAN in VASP, lined up by the atoms' potentials in each slab's middle, and followed to the interface along any field there.", "check_against_measurements": {"summary": "The valence offsets were compared with published measurements on 103 pairs, whatever face was measured, and the conduction offsets on 40, many of them derived from measured gaps. They were 0.91 and 0.93 eV off (root mean square). Half of the valence offsets were within 0.38 eV, but 19 missed by over 1 eV, and the worst by 3.9 eV. Sorted afterwards, those with a face that is said to be made neutral by a partly filled plane, or with a warning of a field, did no better than predicting no change, and those with a gap of over 6 eV were about 1.2 eV off. The work and the dipole are unchecked. About a fifth of the library was added after this comparison: most of its magnets, ordered alloys and semimetals, every crystal of over 24 atoms, and those with Pr, Nd or a noble gas.", "properties": {"valence offset": {"bar": "missed, with a mean error in a change of 0.92 eV, against a bar of 0.35 and 1.76 for predicting no change", "least_change_taken_as_resolved": "0.95 eV"}, "conduction offset": {"bar": "missed, with a mean error in a change of 0.70 eV, against a bar of 0.35 and 1.42 for predicting no change", "least_change_taken_as_resolved": "0.95 eV"}}}, "warnings": ["Nothing tests how far the two crystals would react in time, or whether this interface could be grown. Other faces, endings or oxygen contents can give very different values."], "caution": "Some of these results are doubtful; see the notes after them.", "substrate": {"formula": "BaNiO3", "space_group": "P6_3/mmc", "lattice_lengths_A": [5.616, 5.616, 4.764], "face": "(11-20)", "cells_in_the_ending": 1, "outer_planes_before_relaxing": "O₂, Ba₂Ni₂O₂ at 1.2 Å, O₂ at 2.5 Å, O₂ at 2.8 Å", "on_the_relaxed_bare_face": "each element's outermost atom lies at a depth of 0.0 Å for O, 1.2 Å for Ni and 1.2 Å for Ba", "hse06_gap_eV": 3.2, "r2scan_rvv10_gap_without_spin_orbit_coupling_eV": 1.62, "spin_orbit_coupling_included": true, "bare_ionisation_energy_eV": 7.12, "bare_electron_affinity_eV": 3.92}, "film": {"formula": "MgWO4", "space_group": "P2/c", "lattice_lengths_A": [4.658, 5.651, 4.908], "face": "(010)", "cells_in_the_ending": 1, "outer_planes_before_relaxing": "MgO₂, W at 1.1 Å, O₂ at 1.5 Å, O₂ at 2.7 Å", "on_the_relaxed_bare_face": "each element's outermost atom lies at a depth of 0.0 Å for O, 0.5 Å for Mg and 1.1 Å for W", "note": "The lattice lengths are the unstrained crystal's, and the bare levels the strained film's.", "hse06_gap_eV": 4.81, "r2scan_rvv10_gap_without_spin_orbit_coupling_eV": 3.78, "spin_orbit_coupling_included": true, "bare_ionisation_energy_eV": 8.04, "bare_electron_affinity_eV": 3.22}, "fit": "2 cells of MgWO₄(010) on 1 of BaNiO₃(11-20), with [100] along [0001], in 46.3 Å² and 176 atoms; the film is strained by +2.3% and −0.9% in the plane and −0.4% along its normal", "values": {"valence_offset_eV": -0.17, "conduction_offset_eV": 1.45, "work_of_separation_J_per_m2": 1.15, "shortest_distance_across_A": 2.1, "interface_dipole_eV": 0.75, "alignment": "straddling (type I), with the lower conduction edge in BaNiO₃ and the higher valence edge in BaNiO₃"}, "standard_errors": {}, "definitions": {"valence_offset_eV": "The film's valence edge less the substrate's.", "conduction_offset_eV": "The film's conduction edge less the substrate's.", "work_of_separation_J_per_m2": "The energy to part the interface into two relaxed slabs, with the film still strained.", "shortest_distance_across_A": "The shortest distance between an atom of the substrate and one of the film.", "interface_dipole_eV": "How far joining raises the film's levels against the substrate's, from where a common vacuum level puts them."}, "search": ["the learned potential PET-MAD, with D3's dispersion, relaxed 32 placings, and has a work of separation of 1.23 J/m² for this one", "BaNiO₃ ends, before relaxing and in one cell of its face, in O₂, Ba₂Ni₂O₂ at 1.2 Å, O₂ at 2.5 Å, O₂ at 2.8 Å", "MgWO₄ ends, before relaxing and in one cell of its face, in MgO₂, W at 1.1 Å, O₂ at 1.5 Å, O₂ at 2.7 Å"], "other_endings": [], "bonding": "shortest distance across 2.10 Å (Mg–O, the film's atom first); contacts within 1.17 times their covalent radii and 0.7 Å of both atoms' shortest: Mg–O 4.3 per nm² at 2.10 Å, O–Ba 4.3 per nm² at 2.72 Å", "structure": {"cell_A": [[4.764, 0.0, 0.0], [0.0, 9.726, 0.0], [0.0, 0.0, 60.48]], "symbols": "O O Ba Ba Ni Ni O O O O O O Ba Ba Ni Ni O O O O O O Ba Ba Ni Ni O O O O O O Ba Ba Ni Ni O O O O O O Ba Ba Ni Ni O O O O O O Ba Ba Ni Ni O O O O O O Ba Ba Ni Ni O O O O O O Ba Ba Ni Ni O O O O O O Mg W O O O O W Mg O O O O Mg W O O O O W Mg O O O O Mg W O O O O W Mg O O O O Mg W O O O O W Mg O O O O Mg W O O O O W Mg O O O O Mg W O O O O W Mg O O O O Mg W O O O O W Mg O O O O Mg W O O O O W Mg O O", "substrate_atoms": 80, "positions_from_the_learned_potential_A": [[1.18, 9.01, 7.87], [3.56, 0.71, 7.87], [1.19, 6.75, 9.11], [3.56, 2.98, 9.12], [2.37, 0.0, 9.05], [4.75, 0.0, 9.05], [3.56, 8.26, 9.09], [1.18, 1.46, 9.09], [3.56, 0.74, 10.35], [1.18, 8.98, 10.35], [1.19, 4.15, 10.45], [3.57, 5.58, 10.45], [1.18, 1.58, 11.86], [3.57, 8.14, 11.86], [2.38, 4.86, 11.72], [0.0, 4.86, 11.72], [3.57, 3.42, 11.74], [1.19, 6.31, 11.74], [3.57, 5.57, 12.97], [1.19, 4.16, 12.97], [1.19, 9.01, 13.4], [3.57, 0.72, 13.4], [1.19, 6.48, 14.65], [3.57, 3.24, 14.65], [2.38, 0.0, 14.65], [0.0, 0.0, 14.65], [3.57, 8.28, 14.65], [1.19, 1.44, 14.65], [3.57, 0.72, 15.9], [1.19, 9.01, 15.9], [1.19, 4.14, 16.21], [3.57, 5.58, 16.21], [1.19, 1.62, 17.46], [3.57, 8.11, 17.46], [2.38, 4.86, 17.46], [0.0, 4.86, 17.46], [3.57, 3.42, 17.46], [1.19, 6.31, 17.46], [3.57, 5.58, 18.71], [1.19, 4.14, 18.71], [1.19, 9.01, 19.02], [3.57, 0.72, 19.02], [1.19, 6.48, 20.27], [3.57, 3.24, 20.27], [2.38, 0.0, 20.27], [0.0, 0.0, 20.27], [3.57, 8.28, 20.27], [1.19, 1.44, 20.27], [3.57, 0.72, 21.51], [1.19, 9.01, 21.51], [1.19, 4.14, 21.82], [3.57, 5.58, 21.82], [1.19, 1.62, 23.07], [3.57, 8.11, 23.07], [2.38, 4.86, 23.07], [0.0, 4.86, 23.07], [3.57, 3.42, 23.07], [1.19, 6.31, 23.07], [3.57, 5.58, 24.32], [1.19, 4.14, 24.32], [1.28, 9.02, 24.73], [3.67, 0.71, 24.73], [1.21, 6.48, 25.86], [3.59, 3.25, 25.86], [2.47, 0.0, 25.99], [0.09, 0.0, 25.99], [3.66, 8.29, 25.97], [1.28, 1.44, 25.97], [3.67, 0.71, 27.26], [1.28, 9.02, 27.26], [1.23, 4.13, 27.4], [3.57, 5.6, 27.4], [1.22, 1.83, 28.7], [3.59, 7.9, 28.69], [2.4, 4.87, 28.69], [0.02, 4.87, 28.63], [3.59, 3.42, 28.59], [1.21, 6.31, 28.59], [3.64, 5.56, 29.89], [1.16, 4.17, 29.89], [1.27, 8.85, 52.61], [3.55, 0.89, 52.61], [0.03, 2.44, 52.04], [2.41, 0.01, 51.56], [1.38, 1.5, 51.03], [3.46, 3.38, 51.03], [3.45, 0.94, 49.86], [1.39, 8.81, 49.86], [2.42, 2.44, 49.38], [0.04, 0.01, 48.62], [3.64, 3.18, 48.29], [1.21, 1.71, 48.29], [1.19, 9.02, 46.96], [3.65, 0.73, 46.96], [0.04, 2.44, 46.65], [2.42, 0.01, 45.86], [1.39, 1.54, 45.41], [3.45, 3.35, 45.41], [3.45, 0.92, 44.22], [1.39, 8.83, 44.22], [2.42, 2.44, 43.77], [0.04, 0.01, 42.98], [3.65, 3.16, 42.68], [1.19, 1.73, 42.67], [1.19, 9.02, 41.33], [3.65, 0.73, 41.33], [0.04, 2.44, 41.03], [2.42, 0.01, 40.24], [1.39, 1.54, 39.78], [3.45, 3.35, 39.79], [3.45, 0.92, 38.6], [1.39, 8.83, 38.6], [2.42, 2.44, 38.14], [0.04, 0.01, 37.36], [3.65, 3.16, 37.05], [1.19, 1.73, 37.05], [1.21, 8.99, 35.76], [3.63, 0.76, 35.76], [0.01, 2.45, 35.38], [2.42, 0.01, 34.67], [1.3, 1.48, 34.17], [3.39, 3.33, 34.13], [3.38, 0.97, 33.07], [1.45, 8.78, 33.08], [2.32, 2.43, 32.47], [0.03, 9.72, 32.27], [3.54, 3.1, 31.4], [1.22, 1.43, 31.4], [1.27, 3.99, 52.61], [3.55, 5.75, 52.61], [0.03, 7.3, 52.04], [2.41, 4.87, 51.56], [1.38, 6.36, 51.03], [3.46, 8.25, 51.03], [3.45, 5.8, 49.86], [1.39, 3.95, 49.86], [2.42, 7.3, 49.38], [0.04, 4.87, 48.62], [3.64, 8.04, 48.29], [1.21, 6.57, 48.29], [1.19, 4.16, 46.96], [3.65, 5.59, 46.96], [0.04, 7.3, 46.65], [2.42, 4.87, 45.86], [1.39, 6.4, 45.41], [3.45, 8.21, 45.41], [3.45, 5.78, 44.22], [1.39, 3.97, 44.22], [2.42, 7.3, 43.77], [0.04, 4.87, 42.98], [3.65, 8.02, 42.68], [1.19, 6.59, 42.67], [1.19, 4.16, 41.33], [3.65, 5.59, 41.33], [0.04, 7.3, 41.03], [2.42, 4.87, 40.24], [1.39, 6.4, 39.78], [3.45, 8.21, 39.79], [3.45, 5.78, 38.6], [1.39, 3.97, 38.6], [2.42, 7.3, 38.14], [0.04, 4.87, 37.36], [3.65, 8.02, 37.05], [1.19, 6.59, 37.05], [1.2, 4.16, 35.67], [3.65, 5.59, 35.67], [0.07, 7.3, 35.38], [2.42, 4.87, 34.58], [1.45, 6.42, 34.13], [3.54, 8.28, 34.16], [3.5, 5.78, 32.89], [1.33, 3.96, 32.89], [2.5, 7.31, 32.47], [0.03, 4.87, 31.48], [3.59, 8.31, 31.4], [1.28, 6.64, 31.41]], "relaxed_positions_A": [[1.18, 9.01, 7.87], [3.56, 0.71, 7.87], [1.19, 6.75, 9.11], [3.56, 2.98, 9.12], [2.37, 0.0, 9.05], [4.75, 0.0, 9.05], [3.56, 8.26, 9.09], [1.18, 1.46, 9.09], [3.56, 0.74, 10.35], [1.18, 8.98, 10.35], [1.19, 4.15, 10.45], [3.57, 5.58, 10.45], [1.18, 1.58, 11.86], [3.57, 8.14, 11.86], [2.38, 4.86, 11.72], [0.0, 4.86, 11.72], [3.57, 3.42, 11.74], [1.19, 6.31, 11.74], [3.57, 5.57, 12.97], [1.19, 4.16, 12.97], [1.19, 9.01, 13.4], [3.57, 0.72, 13.4], [1.19, 6.48, 14.65], [3.57, 3.24, 14.65], [2.38, 0.0, 14.65], [0.0, 0.0, 14.65], [3.57, 8.28, 14.65], [1.19, 1.44, 14.65], [3.57, 0.72, 15.9], [1.19, 9.01, 15.9], [1.19, 4.14, 16.21], [3.57, 5.58, 16.21], [1.19, 1.62, 17.46], [3.57, 8.11, 17.46], [2.38, 4.86, 17.46], [0.0, 4.86, 17.46], [3.57, 3.42, 17.46], [1.19, 6.31, 17.46], [3.57, 5.58, 18.71], [1.19, 4.14, 18.71], [1.19, 9.01, 19.02], [3.57, 0.72, 19.02], [1.19, 6.48, 20.27], [3.57, 3.24, 20.27], [2.38, 0.0, 20.27], [0.0, 0.0, 20.27], [3.57, 8.28, 20.27], [1.19, 1.44, 20.27], [3.57, 0.72, 21.51], [1.19, 9.01, 21.51], [1.19, 4.14, 21.82], [3.57, 5.58, 21.82], [1.19, 1.62, 23.07], [3.57, 8.11, 23.07], [2.38, 4.86, 23.07], [0.0, 4.86, 23.07], [3.57, 3.42, 23.07], [1.19, 6.31, 23.07], [3.57, 5.58, 24.32], [1.19, 4.14, 24.32], [1.28, 9.02, 24.71], [3.66, 0.71, 24.71], [1.22, 6.48, 25.87], [3.58, 3.25, 25.87], [2.47, 0.0, 25.96], [0.09, 0.0, 25.96], [3.66, 8.29, 25.94], [1.28, 1.44, 25.94], [3.66, 0.71, 27.22], [1.28, 9.02, 27.22], [1.24, 4.13, 27.38], [3.57, 5.59, 27.38], [1.22, 1.83, 28.69], [3.59, 7.9, 28.69], [2.4, 4.87, 28.66], [0.02, 4.86, 28.6], [3.59, 3.42, 28.57], [1.21, 6.31, 28.57], [3.65, 5.56, 29.85], [1.16, 4.17, 29.85], [1.27, 8.85, 52.61], [3.54, 0.89, 52.6], [0.03, 2.43, 52.04], [2.4, 0.0, 51.56], [1.37, 1.5, 51.03], [3.45, 3.38, 51.03], [3.45, 0.94, 49.86], [1.38, 8.81, 49.86], [2.42, 2.44, 49.38], [0.03, 0.01, 48.62], [3.63, 3.18, 48.29], [1.2, 1.7, 48.29], [1.19, 9.02, 46.96], [3.64, 0.72, 46.96], [0.03, 2.44, 46.65], [2.41, 0.01, 45.86], [1.39, 1.53, 45.41], [3.44, 3.34, 45.41], [3.44, 0.91, 44.22], [1.39, 8.83, 44.22], [2.41, 2.44, 43.77], [0.03, 0.01, 42.98], [3.64, 3.15, 42.67], [1.19, 1.73, 42.67], [1.19, 9.02, 41.33], [3.64, 0.72, 41.33], [0.03, 2.44, 41.03], [2.41, 0.01, 40.24], [1.39, 1.53, 39.78], [3.44, 3.34, 39.79], [3.44, 0.91, 38.59], [1.39, 8.83, 38.6], [2.41, 2.44, 38.14], [0.03, 0.01, 37.35], [3.64, 3.15, 37.05], [1.19, 1.73, 37.05], [1.21, 8.98, 35.74], [3.62, 0.76, 35.74], [0.0, 2.45, 35.38], [2.41, 0.01, 34.65], [1.3, 1.48, 34.15], [3.38, 3.32, 34.11], [3.38, 0.96, 33.05], [1.44, 8.78, 33.05], [2.33, 2.43, 32.46], [0.03, 9.73, 32.23], [3.54, 3.1, 31.39], [1.23, 1.43, 31.38], [1.27, 3.99, 52.61], [3.54, 5.75, 52.6], [0.03, 7.3, 52.04], [2.4, 4.87, 51.56], [1.37, 6.36, 51.03], [3.45, 8.24, 51.03], [3.45, 5.8, 49.86], [1.38, 3.94, 49.86], [2.42, 7.3, 49.38], [0.03, 4.87, 48.62], [3.63, 8.04, 48.29], [1.2, 6.57, 48.29], [1.19, 4.16, 46.96], [3.64, 5.59, 46.96], [0.03, 7.3, 46.65], [2.41, 4.87, 45.86], [1.39, 6.4, 45.41], [3.44, 8.21, 45.41], [3.44, 5.78, 44.22], [1.39, 3.96, 44.22], [2.41, 7.3, 43.77], [0.03, 4.87, 42.98], [3.64, 8.02, 42.67], [1.19, 6.59, 42.67], [1.19, 4.16, 41.33], [3.64, 5.59, 41.33], [0.03, 7.3, 41.03], [2.41, 4.87, 40.24], [1.39, 6.4, 39.78], [3.44, 8.21, 39.79], [3.44, 5.78, 38.59], [1.39, 3.96, 38.6], [2.41, 7.3, 38.14], [0.03, 4.87, 37.35], [3.64, 8.02, 37.05], [1.19, 6.59, 37.05], [1.19, 4.15, 35.65], [3.64, 5.59, 35.65], [0.06, 7.29, 35.38], [2.41, 4.87, 34.56], [1.45, 6.42, 34.11], [3.52, 8.26, 34.15], [3.5, 5.78, 32.87], [1.32, 3.96, 32.87], [2.49, 7.31, 32.46], [0.03, 4.87, 31.47], [3.59, 8.3, 31.38], [1.28, 6.64, 31.39]], "largest_force_eV_per_A": 0.012}, "notes_on_the_results": {"warnings": ["Alone, the slab of BaNiO₃ has states deep in its gap, as a face that isn't fully reconstructed does. Its bare levels, the dipole and the work may therefore be far from a real surface's, and so may the line-up where the crystals hardly bond."]}, "run_times": ["structure search with the learned potential PET-MAD and D3 (176 atoms): 630 s on 16 vCPUs (AMD EPYC).", "r²SCAN+rVV10 potentials and edges of a bulk crystal in our DFT code, 2 runs (10 to 12 atoms): 5 s each on 16 vCPUs (AMD EPYC).", "HSE06 band edges of a bulk crystal in our DFT code, 2 runs (10 to 12 atoms): 9 to 13 s each on 16 vCPUs (AMD EPYC).", "r²SCAN+rVV10 relaxation of a slab in our DFT code, 3 runs (80 to 176 atoms): 87 to 764 s each on 16 vCPUs (AMD EPYC).", "r²SCAN+rVV10 single point of a slab in our DFT code, 3 runs (80 to 176 atoms): 50 to 301 s each on 16 vCPUs (AMD EPYC)."]}